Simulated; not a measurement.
{"formula": "Sc2Rh12P7", "space_group": "P-6", "property": "Bader charges", "method": {"name": "r²SCAN, with Bader's analysis of the density", "program": "our DFT code", "known_error": "In our tests on over 100 crystals, our DFT code's and VASP's mean charges of an element differed by 0.01 e in the median, and by about 0.3 e at most, in perchlorates, where our DFT code's match a calculation with all the electrons."}, "notes": ["Sites are numbered by element in the order of the structure's list, and are given only where an element's atoms differ by 0.05 e or more.", "A Bader charge is not an oxidation state: in a salt it's usually smaller, and in an alloy it also counts how the atoms share the space.", "Our own script averages the atoms' charges, and gives any maximum of the density on a bond between two like atoms of a non-metal or metalloid to those atoms.", "Electrons between the atoms, as in an electride, count as an atom's unless the density has a maximum there."], "structure": {"cell": {"a": 9.546, "c": 3.744}, "sites": [["Sc", "1a", 0, 0, 0], ["Sc", "1d", "1/3", "2/3", 0.5], ["Rh", "3j", 0.1213, 0.4054, 0], ["Rh", "3j", 0.3974, 0.219, 0], ["Rh", "3k", 0.0481, 0.7896, 0.5], ["Rh", "3k", 0.5176, 0.0695, 0.5], ["P", "1e", "2/3", "1/3", 0], ["P", "3j", 0.0761, 0.619, 0], ["P", "3k", 0.2601, 0.0459, 0.5]], "relaxed_in": "r²SCAN", "starting_structure": "a guess, made by putting other elements into another crystal's structure, and relaxing or resizing it with learned potentials"}, "values": {"mean_charges_e": {"Sc": 1.7, "Rh": -0.2, "P": -0.14}, "charges_of_unlike_sites_e": {"Rh1": -0.31, "Rh2": -0.14, "Rh3": -0.33, "Rh4": -0.01, "P1": 0.01, "P2": -0.17, "P3": -0.17}, "mean_basin_volumes_Å3": {"Sc": 10.7, "Rh": 15.2, "P": 13.1}}, "ground_state": {"method": "r²SCAN", "program": "our DFT code", "energy_above_hull_meV_per_atom": 38, "magnetic_order": "none"}, "run_times": {"this_property": ["Our DFT code, r²SCAN single point with Bader charges (21 atoms, 351 k-points): 28 s on 16 vCPUs (Intel Xeon)."]}}